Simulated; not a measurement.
{"material": "Fm-3m GeTe(110) on F-43m TiCoSb(110)", "family": "junctions of semiconductors and insulators", "design": {"substrate": "TiCoSb", "film": "GeTe Fm-3m", "fit": 1}, "method": "One abrupt interface between two stoichiometric slabs in vacuum, at 0 K, with the film strained to the substrate. Indices are on the axes of each space group's standard setting. Each crystal was relaxed beforehand in r²SCAN+rVV10 in VASP. The learned potential PET-MAD ranked its faces and endings, and with D3 chose the arrangement, and but for magnetic metals and some other magnets set the film's thinning and inner displacements and each slab's far face, which DFT holds as they are. r²SCAN+rVV10 in our DFT code (PAW, 480 eV, dipole correction) relaxed up to 6 Å on each side of the interface, and the same atoms of each slab alone, for up to three pairs of endings. The values are those of the pair with the highest work of separation less the cost of its two cuts, which is the potential's less what the bare slabs gain in DFT. Band edges are those of the unstrained bulk crystals in HSE06, plus any spin–orbit shift from r²SCAN in VASP, lined up by the atoms' potentials in each slab's middle, and followed to the interface along any field there.", "check_against_measurements": {"summary": "The valence offsets were compared with published measurements on 103 pairs, whatever face was measured, and the conduction offsets on 40, many of them derived from measured gaps. They were 0.91 and 0.93 eV off (root mean square). Half of the valence offsets were within 0.38 eV, but 19 missed by over 1 eV, and the worst by 3.9 eV. Sorted afterwards, those with a face that is said to be made neutral by a partly filled plane, or with a warning of a field, did no better than predicting no change, and those with a gap of over 6 eV were about 1.2 eV off. The work and the dipole are unchecked. About a fifth of the library was added after this comparison: most of its magnets, ordered alloys and semimetals, every crystal of over 24 atoms, and those with Pr, Nd or a noble gas.", "properties": {"valence offset": {"bar": "missed, with a mean error in a change of 0.92 eV, against a bar of 0.35 and 1.76 for predicting no change", "least_change_taken_as_resolved": "0.95 eV"}, "conduction offset": {"bar": "missed, with a mean error in a change of 0.70 eV, against a bar of 0.35 and 1.42 for predicting no change", "least_change_taken_as_resolved": "0.95 eV"}}}, "known_limit": "Our DFT code often warns that a k-mesh, which is shifted off Γ, lacks the crystal's symmetry. For 107 bulk crystals with that warning, the HSE06 gaps were within 0.1 eV of VASP's. Its effect on the slabs is untested.", "warnings": ["Spin–orbit coupling may close or invert GeTe's gap, which these edges don't allow for, so they may be out by a few tenths of an eV.", "Nothing tests how far the two crystals would react in time, or whether this interface could be grown. Other faces, endings or oxygen contents can give very different values."], "caution": "Some of these results are doubtful; see the notes after them.", "substrate": {"formula": "TiCoSb", "space_group": "F-43m", "lattice_lengths_A": [5.84, 5.84, 5.84], "face": "(110)", "cells_in_the_ending": 1, "outer_planes_before_relaxing": "TiCoSb, TiCoSb at 2.1 Å", "on_the_relaxed_bare_face": "each element's outermost atom lies at a depth of 0.0 Å for Sb, 0.4 Å for Ti and 0.4 Å for Co", "hse06_gap_eV": 1.4, "r2scan_rvv10_gap_without_spin_orbit_coupling_eV": 1.21, "spin_orbit_coupling_included": true, "bare_ionisation_energy_eV": 4.84, "bare_electron_affinity_eV": 3.44}, "film": {"formula": "GeTe", "space_group": "Fm-3m", "lattice_lengths_A": [5.945, 5.945, 5.945], "face": "(110)", "cells_in_the_ending": 1, "outer_planes_before_relaxing": "GeTe, GeTe at 2.1 Å", "on_the_relaxed_bare_face": "each element's outermost atom lies at a depth of 0.0 Å for Te and 0.3 Å for Ge", "note": "The lattice lengths are the unstrained crystal's, and the bare levels the strained film's.", "hse06_gap_eV": 0.28, "r2scan_rvv10_gap_without_spin_orbit_coupling_eV": 0.12, "spin_orbit_coupling_included": true, "bare_ionisation_energy_eV": 4.53, "bare_electron_affinity_eV": 4.25}, "fit": "1 cell of GeTe(110) on 1 of TiCoSb(110), with [1-10] along [1-10], in 24.1 Å² and 55 atoms; the film is strained by −1.8% and −1.8% in the plane and +1.1% along its normal", "values": {"valence_offset_eV": 0.79, "conduction_offset_eV": -0.33, "work_of_separation_J_per_m2": 2.07, "shortest_distance_across_A": 2.48, "interface_dipole_eV": 0.48, "alignment": "straddling (type I), with the lower conduction edge in GeTe and the higher valence edge in GeTe"}, "standard_errors": {}, "definitions": {"valence_offset_eV": "The film's valence edge less the substrate's.", "conduction_offset_eV": "The film's conduction edge less the substrate's.", "work_of_separation_J_per_m2": "The energy to part the interface into two relaxed slabs, with the film still strained.", "shortest_distance_across_A": "The shortest distance between an atom of the substrate and one of the film.", "interface_dipole_eV": "How far joining raises the film's levels against the substrate's, from where a common vacuum level puts them."}, "search": ["the learned potential PET-MAD, with D3's dispersion, relaxed 32 placings, and has a work of separation of 2.13 J/m² for this one", "TiCoSb ends, before relaxing and in one cell of its face, in TiCoSb, TiCoSb at 2.1 Å", "GeTe ends, before relaxing and in one cell of its face, in GeTe, GeTe at 2.1 Å"], "other_endings": [], "bonding": "shortest distance across 2.48 Å (Ge–Co, the film's atom first); contacts within 1.17 times their covalent radii and 0.7 Å of both atoms' shortest: Ge–Co 4.1 per nm² at 2.48 Å, Te–Co 4.1 per nm² at 2.59 Å, Te–Ti 8.3 per nm² at 2.88 Å, Ge–Sb 8.3 per nm² at 2.91 Å", "structure": {"cell_A": [[4.129, 0.0, 0.0], [0.0, 5.84, 0.0], [0.0, 0.0, 57.6]], "symbols": "Ti Co Sb Ti Co Sb Ti Co Sb Ti Co Sb Ti Co Sb Ti Co Sb Ti Co Sb Ti Co Sb Ti Co Sb Ti Co Sb Ti Co Sb Ge Te Ge Te Ge Te Ge Te Ge Te Ge Te Ge Te Ge Te Ge Te Ge Te Ge Te", "substrate_atoms": 33, "positions_from_the_learned_potential_A": [[4.13, 5.75, 7.0], [2.06, 4.3, 7.03], [4.13, 2.81, 6.68], [2.07, 2.92, 8.84], [4.13, 1.41, 8.91], [2.06, 5.84, 8.96], [0.0, 5.83, 10.99], [2.06, 4.37, 11.0], [4.13, 2.91, 10.95], [2.06, 2.92, 13.02], [0.0, 1.46, 13.02], [2.06, 0.0, 13.02], [0.0, 0.0, 15.09], [2.06, 4.38, 15.09], [0.0, 2.92, 15.09], [2.06, 2.92, 17.15], [0.0, 1.46, 17.15], [2.06, 0.0, 17.15], [0.0, 0.0, 19.22], [2.06, 4.38, 19.22], [0.0, 2.92, 19.22], [2.06, 2.92, 21.28], [0.0, 1.46, 21.28], [2.06, 0.0, 21.28], [0.0, 0.01, 23.33], [2.06, 4.38, 23.34], [4.13, 2.92, 23.33], [2.07, 2.94, 25.38], [4.13, 1.45, 25.39], [2.06, 0.01, 25.37], [0.0, 0.01, 27.43], [2.06, 4.39, 27.42], [4.13, 2.89, 27.45], [2.06, 3.27, 50.58], [2.06, 0.14, 50.92], [4.13, 0.26, 49.0], [4.13, 3.08, 48.72], [2.06, 3.29, 46.45], [2.06, 0.18, 46.56], [4.12, 0.22, 44.49], [4.12, 3.14, 44.49], [2.06, 3.14, 42.36], [2.06, 0.22, 42.36], [4.12, 0.22, 40.24], [4.12, 3.14, 40.24], [2.06, 3.14, 38.11], [2.06, 0.22, 38.11], [4.12, 0.22, 35.99], [4.12, 3.14, 35.99], [2.06, 3.11, 33.8], [2.06, 0.27, 33.78], [4.12, 0.13, 31.84], [4.13, 3.21, 31.74], [2.06, 3.07, 29.55], [2.06, 0.18, 29.42]], "relaxed_positions_A": [[4.13, 5.75, 7.0], [2.06, 4.3, 7.03], [4.13, 2.81, 6.68], [2.07, 2.92, 8.84], [4.13, 1.41, 8.91], [2.06, 5.84, 8.96], [0.0, 5.83, 10.99], [2.06, 4.37, 11.0], [4.13, 2.91, 10.95], [2.06, 2.92, 13.02], [0.0, 1.46, 13.02], [2.06, 0.0, 13.02], [0.0, 0.0, 15.09], [2.06, 4.38, 15.09], [0.0, 2.92, 15.09], [2.06, 2.92, 17.15], [0.0, 1.46, 17.15], [2.06, 0.0, 17.15], [0.0, 0.0, 19.22], [2.06, 4.38, 19.22], [0.0, 2.92, 19.22], [2.06, 2.92, 21.28], [0.0, 1.46, 21.28], [2.06, 0.0, 21.28], [-0.0, 0.01, 23.34], [2.06, 4.39, 23.35], [4.13, 2.93, 23.34], [2.06, 2.96, 25.41], [4.13, 1.46, 25.4], [2.06, 0.03, 25.4], [-0.0, 0.02, 27.48], [2.06, 4.39, 27.42], [4.13, 2.88, 27.49], [2.06, 3.16, 50.66], [2.07, 0.03, 50.99], [4.13, 0.15, 49.08], [4.13, 2.97, 48.8], [2.07, 3.18, 46.53], [2.06, 0.07, 46.63], [4.13, 0.11, 44.57], [4.13, 3.03, 44.57], [2.06, 3.03, 42.44], [2.06, 0.11, 42.44], [4.13, 0.11, 40.32], [4.13, 3.03, 40.32], [2.06, 3.03, 38.19], [2.06, 0.11, 38.19], [4.13, 0.11, 36.06], [4.13, 3.03, 36.06], [2.06, 3.11, 33.83], [2.06, 0.1, 33.89], [4.13, 0.21, 31.91], [4.13, 3.03, 31.81], [2.06, 3.08, 29.53], [2.06, 0.11, 29.49]], "largest_force_eV_per_A": 0.037}, "notes_on_the_results": {"warnings": ["The slab of TiCoSb carries a field, by which its levels are put 0.19 eV lower at the interface than in its middle. The values are less sure for that.", "Alone, the slab of TiCoSb has states deep in its gap, as a face that isn't fully reconstructed does. Its bare levels, the dipole and the work may therefore be far from a real surface's, and so may the line-up where the crystals hardly bond."]}, "run_times": ["structure search with the learned potential PET-MAD and D3 (55 atoms): 128 s on 16 vCPUs (Intel Xeon).", "r²SCAN+rVV10 potentials and edges of a bulk crystal in our DFT code, 2 runs (2 to 3 atoms): 3 to 10 s each on 16 vCPUs (AMD EPYC, Intel Xeon).", "HSE06 band edges of a bulk crystal in our DFT code, 2 runs (2 to 3 atoms): 5 to 9 s each on 16 vCPUs (AMD EPYC).", "r²SCAN+rVV10 relaxation of a slab in our DFT code, 3 runs (22 to 55 atoms): 47 to 151 s each on 16 vCPUs (AMD EPYC, Intel Xeon).", "r²SCAN+rVV10 single point of a slab in our DFT code, 3 runs (22 to 55 atoms): 21 to 109 s each on 16 vCPUs (AMD EPYC, Intel Xeon)."]}